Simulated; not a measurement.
{"film": "amorphous Ga–Zn oxide (Ga:Zn = 2:1)", "defect": "a doubly ionised oxygen vacancy", "series": "Oxygen vacancies in whole cells of amorphous In–Ga–Zn oxides, from film to film", "method": "Plane-wave PAW DFT in our DFT code, at the one k-point (¼, ¼, ¼) and at the film's own fixed lattice. r²SCAN found the structures, with the middle of a smooth cutoff at 330 eV in the searches and then at 540 eV. HSE06, DD-PBE0 and HISS are single points at those structures, at 510 eV. DD-PBE0 has 1/ε∞ = 0.313 of exact exchange, by the film's calculated ε∞, and HISS is a double range-separated hybrid. An even number of electrons was relaxed without spin, and then tested for a lower magnetic state in r²SCAN, but not in the hybrids. \"HSE06, relaxed\" has each structure converged again in HSE06. The search alone was at the k-point (½, ½, ½). A site is named by the metals about its O in the perfect film. A vacancy's site is the O's place that is left over when all O are matched to those by the least movement. The vacancy was relaxed at every O, and again with each near O halfway into it. Further starts came from a learned potential, which relaxed nine hard shakes at every O, and annealed the 16 lowest sites for 16 ps at up to 900 K. The neutral vacancy was relaxed at every O and about the lowest ionised forms, with metals drawn together, but had no anneal of its own, which may raise the level. A neutral form counts only if it keeps its electrons, though one that gives them to the conduction band may lie lower. A minimum or a hop wasn't kept if its atoms that move over 0.5 Å (16 or more, for a neutral form) form a chain across the cell, and so join their own images. A glass can relax for good when it's disturbed. So at low or limiting minima the defect was undone and the film relaxed, and any gain of over 0.05 eV was added back there, and at each minimum that is nearer to that film than to the first. That test can miss a gain, so a low site may still owe some of its depth to one. It can also find a gain that a form hadn't taken, which puts that form too high. A vacancy's O was put back in its own place and in other holes, 24 of them for the lowest sites. Hops between those minima were then tried in rounds, the likeliest to carry the flow first, by nudged elastic bands, and each saddle was converged and relaxed down both sides. It gets the lesser of their gains, and lies no lower than either. A converged elastic band also joins its own ends, at its top, and a low one that failed to was run longer, with twice the images. A band can step over a narrow saddle or a gain, or pass through a minimum or a hop that spans the cell, and so may join its ends too low. A minimum's chain across the cell was counted from the first film. But once the search had ended, up to two refused minima of charge +2 were tested further, if they lay over 0.05 eV under the lowest and had no chain as counted from a film that had relaxed for good. Each was kept if it stayed that low after more tests for a gain, and also after allowing for its change against plain vacancies in a cell four times as large. A gain that those tests found was also added back at any kept minimum that is nearer to its film than to every earlier one. The long-range barrier is the top of the lowest way that was found from a site to its own periodic image, over the cell's lowest site, without the zero-point energy. The diffusivity D is that of one defect in equilibrium on the whole periodic network, as the mean of three axes. The search aims at the lowest way in any direction, so D is often that of one channel, which repeats from cell to cell. Rates are from harmonic transition-state theory with quantum modes and no thermal expansion, times Skodje and Truhlar's tunnelling factor for a parabolic barrier. A prefactor is one saddle's rate divided by exp(−barrier/kT), so it includes the zero-point energy, which the barrier leaves out. Every method's rate has r²SCAN's prefactor, in which any other mode within 15 cm⁻¹ of zero counts as 15. The modes are the whole cell's, at the search's settings. A site's share of the time includes its vibrations' free energy, and a rate from the lowest site counts only for that site's share. Only the sites and saddles that matter most were converged at 540 eV, and have their own hybrids and modes. The rest keep the search's energies, moved as those moved on average, though a hybrid can reorder them by a few tenths of an eV. A linear fit of ours, of the hybrids' energies to interatomic distances, then picked any further minima of charge +2 that a hybrid might put under the lowest, and up to three of those were converged too. One was passed over if it lay in another relaxed film, or if its own or a neighbour's undoing showed a gain in r²SCAN, or by that fit one of over half its depth in a hybrid. No value is the fit's. It also picked saddles to converge, where their assumed heights made a hybrid's way across seem too low or too high. A step's free energy is never taken as lower than that of either end. Where unconverged minima more than halved D in that way, the weightiest were converged too. A missed hop would make D too low, and a missed deeper site too high. A real film also has rarer and deeper sites than one cell, and other defects that trap, so fewer defects should move more slowly there. A formation energy has the Fermi level at the same method's conduction edge, with the atoms at rest, counts O from ½O₂ and H from ½H₂, and has Kumagai and Oba's correction for a charge's images, as the mean over the cell's converged structures at that charge. The level is the Fermi level at which the lowest forms that were found at the two charges tie, wherever they lie in the cell. It's counted from that edge, so one in the gap is negative. D is the vacancy's, as the net flow of O that it carries, and not a tracer's. D at the edge is for the Fermi level at the conduction edge, if the ionised vacancy freely becomes the cell's lowest neutral one, which is assumed not to move. That one's hops would raise it, and a lower neutral form would lower it. It leaves out the charge +1, and the change in vibrations between those two. In, Ga and Zn count as bonded to O within 2.65, 2.35 and 2.5 Å, and to H within 2.45, 2.2 and 2.25. A bond to O is broken or made if it passes that by 0.15 Å on both sides.", "film's_making": "The film is modelled by 8 cubic, periodic and stoichiometric cells of 168 atoms, with no surface and no hydrogen of their own. A learned potential cooled each from a melt, at 10 K/ps from 1,900 to 700 K, at no pressure. r²SCAN relaxed the cells to zero pressure, though a cube keeps a shear stress of about 1 GPa, and aged them: it put a vacancy (neutral, and +2) or a proton at each O, or a hydride beside each metal atom, relaxed, undid that and relaxed again, and kept any form that was over 0.04 eV lower with no O–O or metal–metal bond. A wider search can still find lower ones. A sputtered or ALD film isn't made so, and its structure may differ.", "known_errors": "An ionised vacancy's change fills much of so small a cell, so one cell's figures are rough. In six cells of different compositions, r²SCAN's search went on with more starts at every O, about 65% more hops and a longer anneal at 1,000 K. That found a lower way across in three, by 0.10 to 0.32 eV, and moved the barrier by 0.13 eV (root mean square; 9%) and D at 300 °C by 0.9 of a decade. In 12 cells the lowest site and the two weightiest saddles were converged again in a cell eight times as large, in r²SCAN at the lower cutoff and with no new search. The heights of 19 saddles moved by 0.27 eV (root mean square; 19% of the mean barrier), and by up to 0.8, while 5 didn't converge. None of those cells was of lowered density. A minimum that is nearer to several relaxed films than to the first takes the greatest of their gains, which may be too much. At the search's own sites every method takes r²SCAN's gain, which the lowest has in about a third of the cells. Some of a site's depth in a hybrid may be a gain of the film's that r²SCAN lacks. The remaining tests were of single hops in such films. At the full cutoff and with opposite finite differences, 12 hops' r²SCAN prefactors moved by 0.08 of a decade (root mean square; 20%), but the harmonic approximation itself wasn't tested. At the same structures, 31 r²SCAN barriers differed in VASP by 0.05 eV (root mean square; 6%). Against the RPA at the same structures, 36 barriers of defects with H were on average 12% lower in r²SCAN, and 7 to 8% in HSE06 and DD-PBE0, while HISS's scattered by 12%. For 24 of bare vacancies, the root mean square difference was 5% in HSE06 and DD-PBE0, 10% in r²SCAN and 14% in HISS.", "lab_check": "We found no measured barrier or rate that is known to be this defect's, so these values are unchecked. Models of films' anneals and transistors' drift that were built on like calculations have missed their tests against measurements.", "cell": {"name": "cell 6", "atoms": "Ga48 Zn24 O96", "side_Å": 12.84, "film's_density_g/cm³": 5.08, "defects_per_cm³": "5e+20"}, "search": "Of those, 7 sites and 8 tops were converged at 540 eV and kept, which in r²SCAN at 300 °C have 92% of the defect's time and 81% of the resistance. The main ones are given.", "lowest_sites": [{"site": "O 146 (Ga2Zn)", "film's_change": {"furthest_move": "Zn by 1.35 Å", "move_over_0.5_Å": "3 Zn, 6 O and 4 Ga", "bonds_broken": "2 Zn–O", "bonds_made": "5 Ga–O and 3 Zn–O"}, "over_the_lowest_eV": {"r²SCAN": 0.0, "HSE06": 0.0, "DD-PBE0": 0.0, "HISS": 0.08, "HSE06, relaxed": 0.0}, "share_of_the_defect's_time_in_r²SCAN": {"100 °C": "3%", "400 °C": "1%"}}, {"site": "O 146 (Ga2Zn)", "film's_change": {"furthest_move": "Zn by 1.34 Å", "move_over_0.5_Å": "1 Zn, 6 O and 3 Ga", "bonds_broken": "2 Zn–O", "bonds_made": "4 Ga–O and 2 Zn–O"}, "over_the_lowest_eV": {"r²SCAN": 0.05, "HSE06": 0.06, "DD-PBE0": 0.07, "HISS": 0.15, "HSE06, relaxed": 0.06}, "share_of_the_defect's_time_in_r²SCAN": {"100 °C": "2%", "400 °C": "2%"}}, {"site": "O 100 (Ga2Zn)", "film's_change": {"furthest_move": "Ga by 1.52 Å", "move_over_0.5_Å": "4 Ga, 1 Zn and 1 O", "bonds_broken": "5 Ga–O", "bonds_made": "4 Ga–O and 1 Zn–O"}, "over_the_lowest_eV": {"r²SCAN": 0.06, "HSE06": 0.02, "DD-PBE0": 0.0, "HISS": 0.0, "HSE06, relaxed": 0.01}, "share_of_the_defect's_time_in_r²SCAN": {"100 °C": "3%", "400 °C": "4%"}, "notes": ["Here or in a minimum beside it the film itself has relaxed for good, for which 0.15 eV, from the search, was added to every method's energy."]}, {"site": "O 166 (GaZn2)", "film's_change": {"furthest_move": "Zn by 0.93 Å", "move_over_0.5_Å": "1 Zn, 1 Ga and 3 O", "bonds_broken": "2 Ga–O and 1 Zn–O", "bonds_made": "1 Ga–O and 2 Zn–O"}, "over_the_lowest_eV": {"r²SCAN": 0.06, "HSE06": 0.11, "DD-PBE0": 0.19, "HISS": 0.35, "HSE06, relaxed": 0.1}, "share_of_the_defect's_time_in_r²SCAN": {"100 °C": "73%", "400 °C": "67%"}}], "lowest_way_across_in_r²SCAN": {"steps": 12, "sites": "O 166 (GaZn2), O 88 (Ga3), O 92 (Zn3), O 138 (Ga2Zn), O 154 (GaZn2), O 166 (GaZn2)"}, "long-range_barrier_eV": {"r²SCAN": 1.14, "HSE06": 1.24, "DD-PBE0": 1.33, "HSE06, relaxed": 1.24}, "its_range_across_methods": {"eV": 0.31, "percent_of_their_mean": 24}, "that_barrier_plus_the_lowest_site's_formation_energy_eV": {"r²SCAN": 4.7, "HSE06": 5.14, "DD-PBE0": 6.39, "HISS": 6.25, "HSE06, relaxed": 5.17}, "plainly_relaxed_vacancies_over_the_lowest_site_in_r²SCAN_eV": {"least": 0.06, "median": 1.63}, "level_(+2/0)_between_the_lowest_forms,_from_the_conduction_edge_eV": {"r²SCAN": -0.42, "HSE06": -0.67, "DD-PBE0": -1.18, "HISS": -0.94, "HSE06, relaxed": -0.69}, "diffusivity": {"100 °C": {"log10_of_D_in_cm²/s": {"r²SCAN": -15.9, "HSE06": -16.8, "DD-PBE0": -17.9, "HISS": -19.9, "HSE06, relaxed": -16.8}, "range_in_decades": 4.0, "log10_of_D_at_the_edge": {"r²SCAN": -25.6, "HSE06": -33.8, "DD-PBE0": -49.5, "HISS": -45.1, "HSE06, relaxed": -34.3}}, "200 °C": {"log10_of_D_in_cm²/s": {"r²SCAN": -12.9, "HSE06": -13.6, "DD-PBE0": -14.4, "HISS": -15.9, "HSE06, relaxed": -13.6}, "range_in_decades": 3.0, "log10_of_D_at_the_edge": {"r²SCAN": -20.1, "HSE06": -26.5, "DD-PBE0": -39.2, "HISS": -35.8, "HSE06, relaxed": -26.9}}, "300 °C": {"log10_of_D_in_cm²/s": {"r²SCAN": -11.0, "HSE06": -11.5, "DD-PBE0": -12.2, "HISS": -13.3, "HSE06, relaxed": -11.5}, "range_in_decades": 2.3}, "400 °C": {"log10_of_D_in_cm²/s": {"r²SCAN": -9.7, "HSE06": -10.0, "DD-PBE0": -10.7, "HISS": -11.5, "HSE06, relaxed": -10.0}, "range_in_decades": 1.8, "log10_of_D_at_the_edge": {"r²SCAN": -14.1, "HSE06": -18.4, "DD-PBE0": -27.8, "HISS": -25.4, "HSE06, relaxed": -18.7}}}, "Arrhenius_fit_of_D": {"activation_energy_eV": {"r²SCAN": 1.02, "HSE06": 1.13, "DD-PBE0": 1.19, "HSE06, relaxed": 1.13}, "log10_of_D0_in_cm²/s": {"r²SCAN": -2.0, "HSE06": -1.6, "DD-PBE0": -1.8, "HISS": -1.1, "HSE06, relaxed": -1.6}}, "notes": ["The defect was undone at 27 minima of charge +2, and gains of up to 0.15 eV were added back at 132 of all 566."], "run_times": ["rough r²SCAN relaxations of a search, in our DFT code, 96 runs (168 atoms): 52 to 1,821 s each on 4 vCPUs (AMD EPYC, Intel Xeon).", "rough r²SCAN searches for saddles, from guesses or nudged elastic bands, with their descents, in our DFT code, 547 runs (167 atoms): 102 to 4,490 s each on 4 vCPUs (AMD EPYC, Intel Xeon).", "rough r²SCAN searches for saddles, from guesses or nudged elastic bands, with their descents, in our DFT code, 83 runs (167 atoms): 105 to 1,564 s each on 8 vCPUs (AMD EPYC, AMD EPYC 9755, Intel Xeon).", "rough r²SCAN relaxations of a search, in our DFT code, 19 runs (168 atoms): 50 to 514 s each on 8 vCPUs (AMD EPYC 9755).", "r²SCAN relaxation and single point, in our DFT code, 7 runs (167 atoms): 291 to 419 s each on 8 vCPUs (AMD EPYC 9755).", "single points in HSE06, DD-PBE0, HISS, with the search for lower states, in our DFT code, 9 runs (167 atoms): 551 to 1,874 s each on 16 vCPUs (AMD EPYC 9755, AMD EPYC 9R45, Intel Xeon, Intel Xeon 6975P-C).", "HSE06 relaxation and single point, in our DFT code, 6 runs (167 atoms): 386 to 885 s each on 16 vCPUs (AMD EPYC 9755, AMD EPYC 9R45, Intel Xeon 6975P-C).", "the whole cell's rough r²SCAN force constants, by finite differences, in our DFT code, 15 runs (167 atoms): 109 to 180 s each on one H100.", "single points in HSE06, DD-PBE0, HISS, with the search for lower states, in our DFT code, 6 runs (167 atoms): 36 to 55 s each on one H100.", "HSE06 relaxation and single point, in our DFT code (167 atoms): 23 s on one H100.", "r²SCAN saddle search and single point, in our DFT code, 8 runs (167 atoms): 342 to 469 s each on 8 vCPUs (AMD EPYC 9755, Intel Xeon).", "HSE06 saddle search and single point, in our DFT code, 2 runs (167 atoms): 887 to 1,249 s each on 16 vCPUs (AMD EPYC 9755, Intel Xeon 6975P-C).", "HSE06 saddle search and single point, in our DFT code, 6 runs (167 atoms): 24 to 35 s each on one H100.", "the molecule O₂ in each method, in our DFT code (2 atoms): 43 s on one H200."]}